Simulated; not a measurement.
{"property": "nucleation of a metal on a surface: a small cluster, flat against heaped", "metal": "Cu", "atoms": 6, "substrate": "Si(100)-(2×1), with one H on each dimer atom", "series": ["Cu clusters on Si(100)-(2×1), with one H on each dimer atom, by the number of atoms", "Clusters of 6 atoms on Si(100)-(2×1), with one H on each dimer atom, by the metal", "Clusters of 6 Cu atoms, by the substrate"], "slab": "The slab was cut from the bulk crystal, with 7 atomic layers and an H-capped back. The lowest 2 layers and their H are held. Its cell has 80 atoms. This is the flat monohydride, whereas a wafer that was last cleaned in HF is rougher and richer in H.", "method": "Plane-wave PAW DFT, with a dipole correction, a 2×2 k-mesh shifted off Γ and 0.03 eV of Gaussian smearing, from which the energies are extrapolated to none. r²SCAN+rVV10 (cutoff 510 eV) chose the structures. PBEsol (510 eV) and rev-vdW-DF2 (510 eV) relaxed those again wherever they give a value, with no wider search. All are on r²SCAN+rVV10's lattice. HSE06+D3(BJ) (510 eV) gives single points on r²SCAN+rVV10's structures. In the DFT code each final energy had a search for lower electronic states with collinear spins, which doesn't try every magnetic order. There is no spin–orbit, zero-point or thermal term, and no vibrations were calculated. The free atom is in each method's lowest state, which needn't be the real atom's.", "search": "The learned potentials PET-MAD-S v1.6.0 and PET-OMat-S v1.0.0 (with D3) and a third one relaxed 618 random, grown and altered starts, some of them as deep as the lone adatom, and any that split or came within 4.3 Å of its periodic image was dropped. r²SCAN+rVV10 at 450 eV on a 1×1 k-mesh shifted off Γ began to relax 42 of their low structures, and went on with 12, of which 6 had the full settings. A potential also chose some of the relaxations' steps, but every structure here ends on DFT's own forces (at most 0.06 eV/Å, or 0.08 in the other relaxed methods). PBEsol's values for the heaped cluster of 4 are from another structure, which another search had chosen, and which is 0.05 eV lower in that method.", "definitions": "A cluster is heaped if an atom sits on top of others, or stands over 1.2 Å above one and clearly further from the slab, so an upright one counts. Any other is called flat, and can be tilted, puckered or even three-dimensional. Either may be a saddle. One under which a bond of the slab has parted counts apart, as reacted. Reactions, alloying and defects weren't searched for. But for their difference, the energies are of the lower of flat and heaped, and a positive binding is a gain.", "known_errors": "This method missed our own marks against measurements. In r²SCAN+rVV10, dimers' binding on metals had a median error of 47% (0.09 eV; always guessing the measured median gives 34%), too strong in 6 of 14, with the right sign in 10 of 11 changes over 0.1 eV. Lone atoms' binding, nearly all on metals, had a median error of 26% (0.53 eV; always guessing the measured median gives 15%), too strong in 21 of 26, with the right sign in 48 of 62 changes over 0.1 eV. Whether the flat cluster of six is the lower gave the observed wetting in 50 of 59 pairs, and wrongly said 'wets' in 9 and 'does not wet' in 0, while guessing that metals alone are wetted gets 50. No nitride, silica or passivated face was among these. A search of twice the effort from another seed, on 25 random pairs of this sort, ended over 0.1 eV lower for 8 of 129 structures and as much higher for 1 (by at most 1.2 eV, or 11% of that one's binding against free atoms). It found 6 forms that the first hadn't, and missed 3. With a denser mesh (and a metal one layer thicker) or a wider sheet, the binding per atom of 12 clusters of four against free atoms moved by at most 0.09 eV (2%). Heaped less flat moved by at most 0.11 eV (10% of its mean size), but for one case whose new search missed the lowest heap, by 2.0 eV.", "doubts": ["Some of these results are doubtful; see the notes after them."], "note": "Its flat form's atoms differ in height by 1.6 Å, so that form isn't a level layer.", "energies_eV": {"heaped less flat, for the whole cluster (positive if flat is lower)": {"r²SCAN+rVV10": 0.08, "PBEsol": 0.44, "rev-vdW-DF2": -0.15, "HSE06+D3(BJ)": -0.04}, "binding per atom, against lone adatoms": {"r²SCAN+rVV10": 0.64, "PBEsol": 0.49, "rev-vdW-DF2": 0.7, "HSE06+D3(BJ)": 0.68}, "binding of the last atom, against a lone adatom": {"r²SCAN+rVV10": 0.84, "PBEsol": 0.87, "rev-vdW-DF2": 0.99}, "energy per atom over the bulk metal": {"r²SCAN+rVV10": 1.25, "PBEsol": 1.05, "rev-vdW-DF2": 1.11}, "binding per atom, against free atoms": {"r²SCAN+rVV10": 2.88, "PBEsol": 3.02, "rev-vdW-DF2": 2.49, "HSE06+D3(BJ)": 2.42}, "binding against two clusters, of 4 and 2 atoms": {"r²SCAN+rVV10": 1.07, "PBEsol": 1.08, "rev-vdW-DF2": 1.05, "HSE06+D3(BJ)": 1.05}, "binding against two clusters, of 3 and 3 atoms": {"r²SCAN+rVV10": 1.4, "PBEsol": 1.22, "rev-vdW-DF2": 1.55}}, "agreement_on_the_sign": {"heaped less flat, for the whole cluster (positive if flat is lower)": "the methods disagree", "binding per atom, against lone adatoms": "all 4 methods agree"}, "reacted_over_the_lowest_intact_in_r²SCAN+rVV10_eV": -2.06, "structures_in_r²SCAN+rVV10": {"surface_cell_ang": [[10.87, 0.0], [0.0, 10.87]], "flat": {"shape": "three-dimensional", "raised_atoms": 0, "distances_between_neighbours_ang": [2.26, 2.26, 2.39, 2.39, 2.45, 2.45, 2.52, 2.53, 2.53], "each_atom's_nearest_in_the_slab_ang": ["H 1.83, Si 2.32, Si 2.41", "H 1.63, Si 2.26", "Si 2.37, Si 2.42, Si 2.46", "H 1.83, Si 2.32, Si 2.41", "H 1.62, Si 2.26", "Si 2.37, Si 2.42, Si 2.46"], "heights_over_the_clean_slab's_highest_atom_but_H_ang": [0.87, 1.27, -0.27, 0.87, 1.28, -0.27], "largest_move_of_a_slab_atom_but_H_ang": 0.32, "bader_charge_e": -0.25, "atoms'_Hirshfeld_moments_muB": [0.0, 0.0, 0.0, 0.0, 0.0, 0.0], "moment_of_the_cell_muB": 0.0, "highest_filled_and_lowest_empty_level_on_the_mesh_from_the_vacuum_eV": [-4.07, -3.67], "binding_within_the_cluster_lifted_off_and_frozen_eV": 10.86, "binding_of_that_frozen_cluster_to_the_slab_eV": 6.43, "distance_to_its_periodic_image_ang": 7.1, "atoms_from_its_middle_ang": ["Cu 1.26 -0.09 0.24", "Cu -0.30 -1.92 0.65", "Cu 2.12 2.00 -0.89", "Cu -1.26 0.09 0.24", "Cu 0.30 1.92 0.65", "Cu -2.12 -2.00 -0.89"], "nearest_slab_atoms_ang": ["H -0.43 3.34 0.95", "H 0.42 -3.35 0.95", "H 2.95 -0.35 0.89", "H -2.96 0.35 0.89", "Si 0.66 -3.50 -0.64", "Si -0.67 3.50 -0.64", "Si 3.37 -0.58 -0.59", "Si -3.37 0.57 -0.59", "Si -4.19 -1.28 -1.80", "Si 4.19 1.28 -1.80", "Si -1.41 1.49 -1.70", "Si 1.41 -1.49 -1.70", "Si 2.69 2.67 -3.15", "Si -2.69 -2.67 -3.15", "Si 1.27 4.11 -1.82", "Si -1.28 -4.12 -1.82"]}, "heaped": {"shape": "three-dimensional", "raised_atoms": 4, "distances_between_neighbours_ang": [2.28, 2.36, 2.36, 2.37, 2.4, 2.42, 2.42, 2.44, 2.44, 2.49, 2.49, 2.56], "each_atom's_nearest_in_the_slab_ang": ["H 1.57, Si 2.29", "H 2.81, H 2.81", "Si 2.37, Si 2.39, Si 2.39", "Si 2.41, Si 2.42, Si 2.42", "H 1.57, Si 2.29", "H 3.38"], "heights_over_the_clean_slab's_highest_atom_but_H_ang": [1.62, 2.1, -0.15, -0.15, 1.62, 3.66], "largest_move_of_a_slab_atom_but_H_ang": 0.15, "bader_charge_e": -0.23, "atoms'_Hirshfeld_moments_muB": [0.0, 0.0, 0.0, 0.0, 0.0, 0.0], "moment_of_the_cell_muB": 0.0, "highest_filled_and_lowest_empty_level_on_the_mesh_from_the_vacuum_eV": [-4.33, -3.68], "binding_within_the_cluster_lifted_off_and_frozen_eV": 12.23, "binding_of_that_frozen_cluster_to_the_slab_eV": 4.97, "distance_to_its_periodic_image_ang": 8.6, "atoms_from_its_middle_ang": ["Cu 0.52 -1.09 0.17", "Cu 1.18 1.18 0.65", "Cu 0.65 0.65 -1.60", "Cu -1.16 -1.16 -1.60", "Cu -1.09 0.52 0.17", "Cu -0.11 -0.11 2.21"], "nearest_slab_atoms_ang": ["H 1.62 -2.22 0.22", "H -2.22 1.62 0.22", "Si 1.68 -2.27 -1.43", "Si -2.27 1.68 -1.43", "Si 1.04 1.04 -3.91", "Si -0.41 2.55 -2.61", "Si 2.55 -0.41 -2.61", "Si -1.63 -1.63 -3.91", "Si -0.18 -3.12 -2.62", "Si -3.12 -0.18 -2.62", "H 0.94 3.90 -0.01", "H 3.90 0.94 -0.01"]}, "reacted": {"shape": "three-dimensional", "distances_between_neighbours_ang": [2.37, 2.4, 2.43, 2.45, 2.5, 2.52, 2.53, 2.56, 2.57, 2.59, 2.89], "each_atom's_nearest_in_the_slab_ang": ["Si 2.34, Si 2.42, Si 2.62", "Si 2.37, Si 2.40", "Si 2.25, Si 2.31, Si 2.46", "Si 2.29, Si 2.40, Si 2.52, Si 2.59", "Si 2.40, Si 2.41, Si 2.43, Si 2.48, Si 2.50, Si 2.52", "Si 2.39, Si 2.47, Si 2.58, Si 2.64, Si 2.74"], "heights_over_the_clean_slab's_highest_atom_but_H_ang": [-0.05, -1.7, 0.42, -1.32, -0.07, -1.12], "slab_bonds_parted": {"Si–Si": 3}, "largest_move_of_a_slab_atom_but_H_ang": 2.87, "bader_charge_e": -0.09, "atoms'_Hirshfeld_moments_muB": [0.0, 0.0, 0.0, 0.0, 0.0, 0.0], "moment_of_the_cell_muB": 0.0, "highest_filled_and_lowest_empty_level_on_the_mesh_from_the_vacuum_eV": [-5.01, -4.01], "distance_to_its_periodic_image_ang": 6.9, "atoms_from_its_middle_ang": ["Cu 1.34 -0.38 0.58", "Cu -0.54 0.03 -1.06", "Cu -1.07 -0.94 1.06", "Cu 1.10 1.70 -0.68", "Cu -1.16 1.91 0.57", "Cu 0.33 -2.32 -0.48"], "nearest_slab_atoms_ang": ["Si -2.28 0.56 2.22", "Si 0.93 2.87 1.28", "Si -2.42 -1.94 -0.52", "Si 0.21 0.76 2.29", "Si -1.12 2.15 -1.94", "Si -1.22 -3.38 -1.95", "Si 2.77 3.42 -0.63", "Si 1.69 -0.48 -1.81", "Si -2.50 3.54 -0.62", "Si 0.26 -4.78 -0.64", "Si -3.64 2.00 0.81", "Si 2.08 -3.84 0.63", "Si 3.08 -2.00 -0.52", "Si -0.81 4.52 0.75", "Si 0.26 -1.93 -3.20", "Si -2.44 0.80 -3.33", "H 1.72 -3.56 2.05", "Si 0.24 3.44 -3.35", "Si -3.73 -0.57 -1.96", "Si 3.04 0.74 -3.29"]}}, "states_in_HSE06+D3(BJ)": {"flat": {"moment_of_the_cell_muB": 0.0, "highest_filled_and_lowest_empty_level_on_the_mesh_from_the_vacuum_eV": [-3.95, -3.45]}, "heaped": {"moment_of_the_cell_muB": 0.0, "highest_filled_and_lowest_empty_level_on_the_mesh_from_the_vacuum_eV": [-4.32, -3.48]}, "clean slab": {"band_edges_from_the_vacuum_on_a_2x2_mesh_through_Gamma_eV": [-5.43, -3.59]}, "D3's_part_of_heaped_less_flat_which_can_jump_with_coordination_eV": 0.44}, "lone_adatom": {"binding_against_the_free_atom_eV": {"r²SCAN+rVV10": 2.24, "PBEsol": 2.53, "rev-vdW-DF2": 1.79, "HSE06+D3(BJ)": 1.74}, "in_r²SCAN+rVV10": {"each_atom's_nearest_in_the_slab_ang": ["Si 2.39, Si 2.39, Si 2.43, Si 2.43, Si 2.43, Si 2.67"], "heights_over_the_clean_slab's_highest_atom_but_H_ang": [-1.26], "largest_move_of_a_slab_atom_but_H_ang": 0.06, "bader_charge_e": -0.05, "atoms'_Hirshfeld_moments_muB": [0.2], "moment_of_the_cell_muB": 1.0, "highest_filled_and_lowest_empty_level_on_the_mesh_from_the_vacuum_eV": [-3.79, -3.64]}}, "free_atom's_unpaired_electrons": {"r²SCAN+rVV10": 1.0, "PBEsol": 1.0, "rev-vdW-DF2": 1.0, "HSE06+D3(BJ)": 1.0}, "bulk_metal_cohesive_energy_eV": {"r²SCAN+rVV10": 4.14, "PBEsol": 4.08, "rev-vdW-DF2": 3.6}, "clean_slab_in_r²SCAN+rVV10": {"band_edges_from_the_vacuum_on_a_2x2_mesh_through_Gamma_eV": [-5.19, -3.77]}, "other_runs": "Those of the lone adatom, the clean slab and the other references are in this pair's record of two atoms, and each smaller cluster's in its own.", "notes_on_the_results": {"doubts": ["The lone adatom lies 1.3 Å below the slab's highest atom but H, and so in the surface or a hollow of it.", "In r²SCAN+rVV10 the lone adatom has sunk into the surface, while 4 of the 6 atoms of the cluster that the energies use lie over 1.5 Å higher. So its bindings against lone adatoms include the cost of bringing those up, and don't say how atoms bind when they meet on top of the surface.", "With 3, 4, 5 and 6 Cu a reacted structure lies lower in r²SCAN+rVV10, so the intact ones that the energies use are only metastable."]}, "run_times": ["relaxations with a learned potential, and not DFT, 5 runs (86 atoms): 1 to 36 s each on one shared H100.", "search for a cluster's structures on the learned potential PET-MAD-S v1.6.0 (86 atoms): 1,110 s on 8 vCPUs (AMD EPYC).", "search for a cluster's structures on the learned potential PET-OMat-S v1.0.0 (86 atoms): 910 s on 8 vCPUs (AMD EPYC).", "r²SCAN+rVV10 points of a first look at a cluster, in the DFT code, 14 runs (86 atoms): 56 to 220 s each on 8 vCPUs (AMD EPYC, Intel Xeon).", "r²SCAN+rVV10 points of a first look at a cluster (first steps chosen on PET-MAD-S v1.6.0, corrected to them), in the DFT code, 12 runs (86 atoms): 65 to 175 s each on 8 vCPUs (AMD EPYC, Intel Xeon).", "r²SCAN+rVV10 points of a first look at a cluster (first steps chosen on PET-OMat-S v1.0.0, corrected to them), in the DFT code, 8 runs (86 atoms): 62 to 244 s each on 8 vCPUs (AMD EPYC, Intel Xeon).", "r²SCAN+rVV10 points that relax a cluster, in the DFT code, 6 runs (86 atoms): 32 to 56 s each on 8 vCPUs (AMD EPYC, Intel Xeon).", "r²SCAN+rVV10 points that relax a cluster (first steps chosen on PET-MAD-S v1.6.0, corrected to them), in the DFT code, 2 runs (86 atoms): 45 to 203 s each on 8 vCPUs (Intel Xeon).", "r²SCAN+rVV10 points that relax a cluster (first steps chosen on PET-OMat-S v1.0.0, corrected to them), in the DFT code, 3 runs (86 atoms): 24 to 276 s each on 8 vCPUs (AMD EPYC, Intel Xeon).", "r²SCAN+rVV10 points that relax a cluster, with the search for lower states, in the DFT code, 3 runs (86 atoms): 243 to 373 s each on 16 vCPUs (AMD EPYC, Intel Xeon).", "r²SCAN+rVV10 points that relax a cluster, with the search for lower states (first steps chosen on PET-OMat-S v1.0.0, corrected to them), in the DFT code (86 atoms): 170 s on 16 vCPUs (AMD EPYC).", "search for a cluster's structures at the lone adatom's depth, on the learned potential PET-MAD-S v1.6.0, 2 runs (86 atoms): 259 to 267 s each on 16 vCPUs (AMD EPYC).", "search for a cluster's structures at the lone adatom's depth, on the learned potential PET-OMat-S v1.0.0, 2 runs (86 atoms): 126 to 127 s each on 16 vCPUs (Intel Xeon).", "r²SCAN+rVV10 points that relax a cluster, with the search for lower states (first steps chosen on PET-MAD-S v1.6.0, corrected to them), in the DFT code (86 atoms): 281 s on 16 vCPUs (AMD EPYC).", "r²SCAN+rVV10 points of a first look at a cluster (first steps chosen on PET-MAD-S v1.6.0, corrected to them), in the DFT code, 4 runs (86 atoms): 19 to 25 s each on one H100.", "r²SCAN+rVV10 points of a first look at a cluster (first steps chosen on PET-OMat-S v1.0.0, corrected to them), in the DFT code, 4 runs (86 atoms): 17 to 25 s each on one H100.", "r²SCAN+rVV10 points that relax a cluster (first steps chosen on PET-OMat-S v1.0.0, corrected to them), in the DFT code (86 atoms): 14 s on one H100.", "r²SCAN+rVV10 points that relax a cluster, with the search for lower states (first steps chosen on PET-OMat-S v1.0.0, corrected to them), in the DFT code (86 atoms): 27 s on one H100.", "PBEsol points that relax a cluster, with the search for lower states, in the DFT code, 2 runs (86 atoms): 103 to 180 s each on 16 vCPUs (AMD EPYC, Intel Xeon).", "rev-vdW-DF2 points that relax a cluster, with the search for lower states, in the DFT code, 2 runs (86 atoms): 117 to 199 s each on 16 vCPUs (AMD EPYC, Intel Xeon).", "HSE06+D3(BJ) single point of a cluster on its slab, with the search for lower states, in the DFT code, 2 runs (86 atoms): 40 to 42 s each on one H200.", "r²SCAN+rVV10 single points of a cluster lifted off its slab, with the search for lower states, in the DFT code, 2 runs (6 atoms): 65 to 175 s each on 8 vCPUs (AMD EPYC)."]}